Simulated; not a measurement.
{"formula": "Li3CmSe3", "space_group": "R-3", "property": "magnetic ordering temperature, exchange couplings and magnons", "method": {"name": "r²SCAN fit to collinear orders' energies, with a classical Monte Carlo", "program": "The DFT code and UppASD 6.0.2", "known_error": "Our tests had too few crystals with such spins to give its error."}, "notes": ["The couplings are from the energies of collinear orders, with the relaxed crystal held. 13 runs were made, in cells of up to 28 atoms. The k-meshes have 18 to 27 points.", "The Curie–Weiss temperature is much rougher than an ordering temperature, and can have the wrong sign where couplings compete.", "With the same couplings, quantum spins S would have mean-field and Curie–Weiss temperatures (S + 1)/S times as large as these classical ones.", "The remaining notes are on the crystal's structure and ground state.", "Nearly all the compounds of Cm from which the hull is built are copies of like elements' compounds, so a missing competing phase is likelier than usual.", "The gap in r²SCAN is typically 20 to 30% too narrow, by our tests.", "With spin–orbit coupling a gap in r²SCAN is usually too narrow, so it needn't be nearer the real one than the gap without.", "r²SCAN can choose the wrong magnetic order, or give one to a crystal that really has none."], "structure": {"cell": {"a": 7.365, "c": 20.46}, "sites": [["Li", "18f", 0.0088, 0.3091, 0.122], ["Cm", "6c", 0, 0, 0.3338], ["Se", "18f", 0.0039, 0.3613, 0.9159]], "relaxed_in": "r²SCAN", "starting_structure": "a guess, made by putting other elements into another crystal's structure, with its cell estimated from like compounds, by learned potentials and a fit to DFT's volumes"}, "values": {"neel_temperature_K": null}, "ground_state": {"method": "r²SCAN", "program": "dft", "energy_above_hull_meV_per_atom": 15, "magnetic_order": "antiferromagnetic"}, "notes_on_the_results": {"notes": ["Because of the f moments of Cm, none of the figures below is given as a value.", "They are fitted to E = −Σ J e·e over pairs of unit vectors, so a positive J favours parallel spins. There are 6 couplings, out to 8.5 Å, which take in those of longer bonds. Of the couplings, 2 are too small to tell from none, and taken as none. The fit misses the energies by 0.02 meV per spin, where those energies span 8.7 meV per spin. The spins are Cm 7.0 μB, by the orders' net moments. Spin–orbit coupling is left out, and the functional describes the f moments of Cm badly, so what follows may be far from the truth.", "The chief couplings in meV, each with the first atom's number of such neighbours and how their spins lie: Cm–Cm −2.85 (3 at 4.25 Å, opposed), −0.05 (6 at 7.37 Å, parallel), −0.04 (3 at 8.05 Å, opposed), +0.01 (3 at 8.50 Å, opposed).", "All of one atom's couplings add up to: Cm +8.34 meV. In such a sum each counts as positive where it favours this order. In the model, parallel spins lie 8.7 meV per spin above this order, with the structure held.", "In the model this order is stable against every small turn, so no spiral, canting or other order lies lower.", "In a classical Monte Carlo (UppASD) it orders at 15 K, against 32 K in mean field. The Curie–Weiss temperature is −35 K for these classical spins.", "Magnons, by UppASD's linear spin-wave theory without anisotropy: their band is 2.3 meV wide, and long waves travel at 1.1 km/s in the fastest direction and 0.31 in the slowest."]}, "run_times": {"this_property": ["r²SCAN single point, 2 runs (14 atoms, 3×3×3 k-mesh, spin-polarised): 56 s each on 4 vCPUs (Intel Xeon).", "r²SCAN single point, 11 runs (28 atoms, spin-polarised): from 18 s (25 k-points) to 1.9 min (18 k-points) on 16 vCPUs (Intel Xeon), summing to 9.5 min.", "UppASD, classical Heisenberg Monte Carlo temperature scan with the model's ground state and spin waves (2 spins and 15 couplings per cell, supercells of some thousands of spins): 21 s on 16 vCPUs (AMD EPYC).", "Together these used 2.8 vCPU-hours."]}}